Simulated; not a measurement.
{"material": "Pm-3m VTc(100) on C2/c Bi₂Se₃O₁₀(11-1)", "family": "metals on semiconductors and insulators", "design": {"substrate": "Bi2Se3O10", "film": "VTc", "fit": 1}, "method": "One abrupt interface between two stoichiometric slabs in vacuum, at 0 K, with the film strained to the substrate. Indices are on the axes of each space group's standard setting. Each crystal was relaxed beforehand in r²SCAN+rVV10 in VASP. The learned potential PET-MAD ranked its faces and endings, and with D3 chose the arrangement, and but for magnetic metals and some other magnets set the film's thinning and inner displacements and each slab's far face, which DFT holds as they are. r²SCAN+rVV10 in our DFT code (PAW, 480 eV, dipole correction) relaxed up to 6 Å on each side of the interface, and the same atoms of each slab alone, for up to three pairs of endings. The values are those of the pair with the highest work of separation less the cost of its two cuts, which is the potential's less what the bare slabs gain in DFT. Band edges are those of the unstrained bulk crystals in HSE06, plus any spin–orbit shift from r²SCAN in VASP, lined up by the atoms' potentials in each slab's middle, and followed to the interface along any field there.", "check_against_measurements": {"summary": "The barriers were compared with published measurements on 249 pairs, whatever face was measured and with a pair's two barriers related by its measured gap, and were 0.45 eV off for electrons and 0.53 for holes (root mean square), with the largest misses on wide gaps. Their differences between two substrates under one metal beat predicting none, though for electrons only narrowly without the gaps of over 5 eV, but those between two metals on one substrate didn't: they were 0.44 eV off against 0.38, though 70% of those measured at 0.2 eV or more had the right sign. The works were compared with those of 62 pairs, mostly from liquid drops on ceramics or glass and then raised by 28% (the median by which the solid metals' calculated surface energies exceed their liquids' measured surface tensions), and were 0.76 J/m² too high on average, most of all on nitrides, SiC and diamond, and their differences were worse than predicting none (1.04 against 0.54 J/m²). The dipole is unchecked. Where two metals' barriers were calculated to differ by 0.65 eV or more, the measured difference was typically a third of that, so a ranking of metals is the calculation's, and may not hold in real contacts. The 25 electron barriers that were calculated at 0.6 eV or less, with 1.5 eV or more for holes, were 0.5 eV too low on average. About a fifth of the library was added after this comparison: most of its magnets, ordered alloys and semimetals, every crystal of over 24 atoms, and those with Pr, Nd or a noble gas. Eleven electron barriers with those metals, seven of them Cr's, were then 0.77 eV off, or 0.43 without Cr on BN, which was 2.2 eV too low. Three more were stopped unfinished.", "properties": {"electron barrier": {"bar": "missed, with an error in a change of substrate of 0.63 eV, against a bar of 0.40 and 1.31 for predicting no change", "least_change_taken_as_resolved": "0.65 eV"}, "hole barrier": {"bar": "missed, with an error in a change of substrate of 0.80 eV, against a bar of 0.40 and 1.71 for predicting no change", "least_change_taken_as_resolved": "0.8 eV"}}, "failed": {"a barrier's change between two metals on one substrate": "an error of 0.44 eV, against a bar of 0.40 and 0.38 for predicting no change", "work of separation": "an error in a change of 1.04 J/m², against a bar of 0.45 and 0.54 for predicting no change"}}, "warnings": ["Only those faces of Bi₂Se₃O₁₀ that have small cells were tried, so it may have one of lower energy.", "Nothing tests how far the two crystals would react in time, or whether this interface could be grown. Other faces, endings or oxygen contents can give very different values."], "caution": "Some of these results are doubtful; see the notes after them.", "substrate": {"formula": "Bi2Se3O10", "space_group": "C2/c", "lattice_lengths_A": [15.754, 7.417, 8.029], "face": "(11-1)", "cells_in_the_ending": 1, "outer_planes_before_relaxing": "O, O at 0.9 Å, Se at 1.3 Å, BiO₂ at 1.9 Å (the cut goes through a plane of BiO₃, and leaves it partly filled, with O)", "on_the_relaxed_bare_face": "each element's outermost atom lies at a depth of 0.0 Å for O, 1.4 Å for Se and 1.8 Å for Bi", "r2scan_rvv10_gap_without_spin_orbit_coupling_eV": 3.95, "spin_orbit_coupling_included": true, "bare_ionisation_energy_eV": 8.78}, "film": {"formula": "VTc", "space_group": "Pm-3m", "lattice_lengths_A": [3.003, 3.003, 3.003], "face": "(100)", "cells_in_the_ending": 1, "outer_planes_before_relaxing": "V, Tc at 1.5 Å", "on_the_relaxed_bare_face": "each element's outermost atom lies at a depth of 0.0 Å for V and 1.3 Å for Tc", "note": "The lattice lengths are the unstrained crystal's, and the bare levels the strained film's.", "bare_work_function_eV": 4.05}, "fit": "9 cells of VTc(100) on 1 of Bi₂Se₃O₁₀(11-1), with [010] along [1-10], in 79.8 Å² and 192 atoms; the film is strained by +1.8% and −3.5% in the plane and +0.6% along its normal", "values": {"hole_barrier_eV": 3.48, "work_of_separation_J_per_m2": 4.81, "shortest_distance_across_A": 1.81, "interface_dipole_eV": -1.25}, "standard_errors": {}, "definitions": {"hole_barrier_eV": "The Fermi level less the substrate's valence edge.", "work_of_separation_J_per_m2": "The energy to part the interface into two relaxed slabs, with the film still strained.", "shortest_distance_across_A": "The shortest distance between an atom of the substrate and one of the film.", "interface_dipole_eV": "How far joining raises the film's levels against the substrate's, from where a common vacuum level puts them."}, "search": ["the learned potential PET-MAD, with D3's dispersion, relaxed 32 placings of 4 pairs of endings, and has a work of separation of 5.07 J/m² for this one", "Bi₂Se₃O₁₀ ends, before relaxing and in one cell of its face, in O, O at 0.9 Å, Se at 1.3 Å, BiO₂ at 1.9 Å (the cut goes through a plane of BiO₃, and leaves it partly filled, with O)", "VTc ends, before relaxing and in one cell of its face, in V, Tc at 1.5 Å"], "bonding": "shortest distance across 1.81 Å (V–O, the film's atom first); contacts within 1.17 times their covalent radii and 0.7 Å of both atoms' shortest: V–O 21.3 per nm² at 1.81–2.44 Å, Tc–O 2.5 per nm² at 2.10–2.11 Å, V–Se 3.8 per nm² at 2.47–2.55 Å, Tc–Se 1.3 per nm² at 2.73 Å, Tc–Bi 1.3 per nm² at 3.09 Å", "structure": {"cell_A": [[8.706, 0.0, 0.0], [-2.745, 9.161, 0.0], [0.0, 0.0, 48.0]], "symbols": "O O Se Bi O O O Se O O O O Se Bi O O Bi Se O O O O Se O O O Bi O Se O O Se O Bi O O O Se O O O O Se Bi O O Bi Se O O O O Se O O O Bi O Se O O Se O Bi O O O Se O O O O Se Bi O O Bi Se O O O O Se O O O Bi O Se O O Se O Bi O O O Se O O O O Se Bi O O Bi Se O O O O Se O O O Bi Se O O Tc V Tc V Tc V Tc V Tc V Tc V Tc V Tc V Tc V Tc V Tc V Tc V Tc V Tc V Tc V Tc V Tc V Tc V Tc V Tc V Tc V Tc V Tc V Tc V Tc V Tc V Tc V Tc V Tc V Tc V Tc V Tc V Tc V Tc V Tc V Tc V", "substrate_atoms": 120, "positions_from_the_learned_potential_A": [[-0.62, 7.77, 6.94], [3.88, 4.09, 7.47], [-0.15, 7.09, 8.32], [6.09, 4.34, 8.77], [2.74, 2.09, 8.84], [8.32, 0.46, 8.63], [-1.62, 6.42, 9.07], [2.84, 3.78, 8.72], [6.01, 1.93, 9.15], [-0.19, 8.4, 9.57], [-0.5, 3.21, 9.07], [2.64, 7.89, 9.56], [7.67, 1.68, 9.47], [3.93, 0.83, 10.21], [4.12, 4.08, 9.97], [6.35, 4.63, 10.95], [-2.19, 8.18, 10.9], [2.82, 7.26, 11.06], [7.89, 1.36, 11.07], [2.12, 5.79, 11.35], [2.12, 0.54, 11.71], [4.42, 6.98, 11.4], [-0.8, 5.0, 11.67], [2.36, 3.08, 11.85], [2.16, 8.42, 12.06], [-0.97, 6.65, 12.03], [4.13, 4.43, 12.21], [5.01, 2.27, 12.33], [1.57, 1.88, 12.74], [-1.14, 4.24, 13.13], [6.05, 8.65, 13.22], [6.09, 1.92, 13.61], [2.59, 1.5, 14.04], [0.73, 8.56, 14.13], [5.66, 6.18, 14.19], [2.88, 4.44, 14.28], [5.3, 0.67, 14.46], [5.63, 7.84, 14.64], [0.53, 5.82, 14.65], [5.6, 3.21, 14.71], [2.74, 7.12, 14.89], [-0.13, 2.68, 15.08], [2.1, 5.62, 15.14], [7.11, 4.81, 15.26], [-1.49, 7.91, 15.41], [0.83, 8.99, 16.36], [3.68, 2.93, 16.51], [-0.01, 2.12, 16.63], [2.22, 5.06, 16.69], [8.05, 0.62, 16.88], [5.2, 4.53, 17.06], [1.56, 1.92, 17.12], [2.42, 9.06, 17.13], [5.49, 7.07, 17.31], [-0.79, 3.3, 17.49], [5.14, 1.55, 17.58], [-1.38, 8.34, 17.64], [-0.5, 6.24, 17.73], [4.71, 5.82, 18.16], [1.95, 8.22, 18.54], [3.29, 3.47, 18.66], [0.54, 5.87, 19.04], [5.75, 5.44, 19.46], [6.63, 3.35, 19.56], [2.86, 0.97, 19.61], [6.04, 8.39, 19.71], [-0.25, 4.62, 19.88], [2.83, 2.63, 20.06], [6.44, 0.6, 20.07], [0.05, 7.16, 20.13], [-0.06, 1.91, 20.32], [3.03, 6.63, 20.5], [8.01, 0.41, 20.57], [1.57, 8.76, 20.69], [4.42, 2.7, 20.84], [6.74, 3.78, 21.78], [-1.87, 6.88, 21.93], [3.15, 6.07, 22.06], [5.38, 9.01, 22.12], [2.51, 4.57, 22.31], [-0.35, 8.48, 22.49], [4.72, 5.87, 22.55], [-0.39, 3.85, 22.56], [2.69, 1.86, 22.74], [2.36, 7.25, 22.91], [-0.41, 5.5, 23.01], [4.52, 3.13, 23.07], [5.4, 1.03, 23.16], [1.9, 0.61, 23.59], [7.74, 2.97, 23.93], [6.45, 7.36, 24.12], [6.41, 0.59, 24.47], [2.88, 0.13, 24.92], [0.99, 7.16, 24.74], [5.85, 4.83, 25.0], [3.36, 2.98, 25.3], [2.75, 8.61, 25.41], [6.07, 6.44, 25.49], [0.96, 4.25, 25.05], [6.1, 1.86, 25.68], [3.07, 5.75, 25.11], [0.24, 1.92, 26.8], [2.49, 4.31, 25.7], [-1.1, 3.7, 25.96], [-1.05, 6.19, 26.1], [1.25, 7.17, 27.08], [4.72, 0.87, 27.41], [1.21, 1.35, 28.0], [2.38, 4.41, 27.32], [0.01, 0.87, 29.24], [6.1, 1.67, 28.83], [3.37, 0.99, 29.36], [2.63, 6.73, 27.93], [4.64, 7.28, 30.19], [1.5, 2.74, 29.15], [2.7, 8.34, 28.77], [-1.02, 7.12, 29.02], [4.54, 4.12, 29.4], [2.0, 5.86, 29.32], [7.53, 3.81, 30.13], [-1.05, 7.13, 41.06], [0.37, 5.6, 39.75], [-1.05, 7.12, 38.16], [0.37, 5.6, 36.7], [-1.06, 7.12, 35.15], [0.36, 5.59, 33.7], [-1.07, 7.12, 32.09], [0.58, 5.72, 30.71], [1.75, 1.02, 41.06], [0.42, 8.65, 39.75], [1.74, 1.02, 38.16], [0.42, 8.65, 36.7], [1.74, 1.02, 35.18], [0.41, 8.65, 33.7], [1.72, 0.99, 32.21], [0.44, 8.9, 30.65], [1.8, 4.08, 41.06], [3.22, 2.54, 39.75], [1.8, 4.07, 38.16], [3.22, 2.54, 36.7], [1.8, 4.07, 35.18], [3.22, 2.55, 33.67], [1.78, 4.07, 32.21], [3.02, 2.48, 30.56], [4.76, 7.13, 41.06], [6.17, 5.6, 39.75], [4.75, 7.12, 38.16], [6.17, 5.6, 36.7], [4.76, 7.12, 35.19], [6.18, 5.59, 33.68], [4.75, 7.12, 32.26], [6.32, 5.41, 30.62], [7.55, 1.02, 41.06], [-2.48, 8.65, 39.75], [7.55, 1.02, 38.16], [-2.48, 8.65, 36.7], [7.54, 1.01, 35.18], [-2.48, 8.63, 33.71], [7.51, 1.01, 32.2], [-2.6, 8.7, 30.67], [-1.1, 4.08, 41.06], [0.32, 2.54, 39.75], [-1.11, 4.07, 38.16], [0.32, 2.54, 36.7], [-1.11, 4.07, 35.17], [0.31, 2.54, 33.72], [-1.08, 4.06, 32.2], [0.25, 2.47, 30.64], [1.85, 7.13, 41.06], [3.27, 5.6, 39.75], [1.85, 7.12, 38.16], [3.27, 5.6, 36.7], [1.85, 7.13, 35.18], [3.29, 5.59, 33.71], [1.83, 7.2, 32.22], [3.28, 5.7, 30.81], [4.65, 1.02, 41.06], [3.33, 8.65, 39.75], [4.65, 1.02, 38.16], [3.32, 8.65, 36.7], [4.64, 1.03, 35.18], [3.33, 8.66, 33.75], [4.66, 1.05, 32.21], [3.28, 8.62, 30.68], [4.7, 4.08, 41.06], [6.12, 2.54, 39.75], [4.7, 4.07, 38.16], [6.12, 2.54, 36.7], [4.7, 4.07, 35.15], [6.12, 2.56, 33.69], [4.68, 4.03, 32.1], [6.16, 2.42, 30.41]], "relaxed_positions_A": [[-0.62, 7.77, 6.94], [3.88, 4.09, 7.47], [-0.15, 7.09, 8.32], [6.09, 4.34, 8.77], [2.74, 2.09, 8.84], [8.32, 0.46, 8.63], [-1.62, 6.42, 9.07], [2.84, 3.78, 8.72], [6.01, 1.93, 9.15], [-0.19, 8.4, 9.57], [-0.5, 3.21, 9.07], [2.64, 7.89, 9.56], [7.67, 1.68, 9.47], [3.93, 0.83, 10.21], [4.12, 4.08, 9.97], [6.35, 4.63, 10.95], [-2.19, 8.18, 10.9], [2.82, 7.26, 11.06], [7.89, 1.36, 11.07], [2.12, 5.79, 11.35], [2.12, 0.54, 11.71], [4.42, 6.98, 11.4], [-0.8, 5.0, 11.67], [2.36, 3.08, 11.85], [2.16, 8.42, 12.06], [-0.97, 6.65, 12.03], [4.13, 4.43, 12.21], [5.01, 2.27, 12.33], [1.57, 1.88, 12.74], [-1.14, 4.24, 13.13], [6.05, 8.65, 13.22], [6.09, 1.92, 13.61], [2.59, 1.5, 14.04], [0.73, 8.56, 14.13], [5.66, 6.18, 14.19], [2.88, 4.44, 14.28], [5.3, 0.67, 14.46], [5.63, 7.84, 14.64], [0.53, 5.82, 14.65], [5.6, 3.21, 14.71], [2.74, 7.12, 14.89], [-0.13, 2.68, 15.08], [2.1, 5.62, 15.14], [7.11, 4.81, 15.26], [-1.49, 7.91, 15.41], [0.83, 8.99, 16.36], [3.68, 2.93, 16.51], [-0.01, 2.12, 16.63], [2.22, 5.06, 16.69], [8.05, 0.62, 16.88], [5.2, 4.53, 17.06], [1.56, 1.92, 17.12], [2.42, 9.06, 17.13], [5.49, 7.07, 17.31], [-0.79, 3.3, 17.49], [5.14, 1.55, 17.58], [-1.38, 8.34, 17.64], [-0.5, 6.24, 17.73], [4.71, 5.82, 18.16], [1.95, 8.22, 18.54], [3.29, 3.47, 18.66], [0.54, 5.87, 19.04], [5.75, 5.44, 19.46], [6.63, 3.35, 19.56], [2.86, 0.97, 19.61], [6.04, 8.39, 19.71], [-0.25, 4.62, 19.88], [2.83, 2.63, 20.06], [6.44, 0.6, 20.07], [0.05, 7.16, 20.13], [-0.06, 1.91, 20.32], [3.03, 6.63, 20.5], [8.01, 0.41, 20.57], [1.57, 8.76, 20.69], [4.42, 2.7, 20.84], [6.74, 3.78, 21.78], [-1.87, 6.88, 21.93], [3.15, 6.07, 22.06], [5.38, 9.01, 22.12], [2.51, 4.57, 22.31], [-0.35, 8.48, 22.49], [4.72, 5.87, 22.55], [-0.39, 3.85, 22.56], [2.69, 1.86, 22.74], [2.36, 7.25, 22.91], [-0.41, 5.5, 23.01], [4.52, 3.13, 23.07], [5.4, 1.03, 23.16], [1.9, 0.61, 23.59], [7.85, 3.01, 23.98], [6.38, 7.4, 24.06], [6.38, 0.63, 24.52], [2.88, 0.18, 24.9], [1.03, 7.19, 24.87], [5.83, 4.85, 24.96], [3.26, 3.05, 25.11], [2.74, 8.65, 25.44], [6.02, 6.49, 25.45], [0.94, 4.49, 25.28], [6.08, 1.94, 25.63], [3.11, 5.82, 25.13], [0.22, 2.01, 26.93], [2.55, 4.39, 25.74], [-1.13, 3.74, 26.01], [-1.11, 6.27, 26.07], [1.23, 7.1, 27.13], [4.69, 1.09, 27.69], [1.16, 1.4, 28.15], [2.68, 4.34, 27.35], [-0.05, 0.91, 29.36], [6.15, 1.75, 28.99], [3.32, 1.07, 29.41], [2.59, 6.84, 28.07], [4.52, 7.4, 30.28], [1.48, 2.79, 29.25], [2.47, 8.4, 28.94], [-1.06, 7.17, 29.1], [4.58, 4.18, 29.5], [1.98, 5.86, 29.36], [7.66, 3.93, 30.27], [-1.06, 7.16, 41.22], [0.36, 5.63, 39.9], [-1.06, 7.15, 38.31], [0.36, 5.62, 36.85], [-1.07, 7.15, 35.28], [0.36, 5.61, 33.83], [-1.07, 7.17, 32.19], [0.59, 5.67, 30.78], [1.74, 1.05, 41.22], [0.41, 8.68, 39.9], [1.74, 1.04, 38.31], [0.41, 8.68, 36.85], [1.72, 1.05, 35.3], [0.4, 8.68, 33.83], [1.71, 1.04, 32.29], [0.44, 8.94, 30.73], [1.79, 4.1, 41.22], [3.21, 2.57, 39.9], [1.79, 4.1, 38.31], [3.21, 2.57, 36.85], [1.79, 4.11, 35.31], [3.21, 2.57, 33.82], [1.79, 4.11, 32.32], [3.06, 2.53, 30.7], [4.75, 7.16, 41.22], [6.17, 5.63, 39.9], [4.74, 7.15, 38.31], [6.17, 5.62, 36.85], [4.74, 7.15, 35.31], [6.17, 5.64, 33.8], [4.73, 7.17, 32.36], [6.37, 5.37, 30.8], [7.54, 1.05, 41.22], [-2.49, 8.68, 39.9], [7.54, 1.04, 38.31], [-2.49, 8.68, 36.85], [7.53, 1.04, 35.3], [-2.49, 8.67, 33.84], [7.5, 1.03, 32.32], [-2.65, 8.72, 30.82], [-1.11, 4.1, 41.22], [0.31, 2.57, 39.9], [-1.11, 4.1, 38.31], [0.31, 2.57, 36.85], [-1.11, 4.1, 35.31], [0.32, 2.55, 33.86], [-1.08, 4.08, 32.38], [0.25, 2.51, 30.75], [1.84, 7.16, 41.22], [3.26, 5.63, 39.9], [1.84, 7.15, 38.31], [3.26, 5.62, 36.85], [1.84, 7.15, 35.31], [3.27, 5.62, 33.84], [1.81, 7.2, 32.33], [3.25, 5.73, 30.9], [4.64, 1.05, 41.22], [3.32, 8.68, 39.9], [4.64, 1.04, 38.31], [3.32, 8.68, 36.85], [4.62, 1.05, 35.31], [3.31, 8.68, 33.87], [4.63, 1.07, 32.31], [3.2, 8.66, 30.84], [4.69, 4.1, 41.22], [6.11, 2.57, 39.9], [4.69, 4.1, 38.31], [6.11, 2.57, 36.85], [4.69, 4.1, 35.28], [6.11, 2.59, 33.82], [4.7, 4.08, 32.23], [6.19, 2.5, 30.64]], "largest_force_eV_per_A": 0.216}, "notes_on_the_results": {"known_limit": "Against measurements of liquid metals on crystals with a gap, this method's works of separation did worse than predicting no change. They are those of ideal, clean faces, and can be many times the measured ones, above all on diamond, SiC and nitrides. Our DFT code often warns that a k-mesh, which is shifted off Γ, lacks the crystal's symmetry. For 107 bulk crystals with that warning, the HSE06 gaps were within 0.1 eV of VASP's. Its effect on the slabs is untested. ", "warnings": ["Bi₂Se₃O₁₀'s bare levels, and so the dipole, are those of its partly filled plane, and may be far from a real surface's. So may the line-up, where the crystals hardly bond.", "The joined cell has rearranged, moving an atom of O in Bi₂Se₃O₁₀ by 3.0 Å, and another search could end elsewhere.", "The crystals have begun to react or mix, and the values include that. These atoms have lost at least half of their shortest bonds to their own crystal, and are bonded to the other: 4 O of Bi₂Se₃O₁₀ (from Se to V), 1 Bi of Bi₂Se₃O₁₀ (from O to V) and 1 Se of Bi₂Se₃O₁₀ (from O to V).", "Alone, the slab of Bi₂Se₃O₁₀ has rearranged, moving an atom of O by 1.3 Å. Its bare levels are that slab's, and the work is measured against it."]}, "run_times": ["structure search with the learned potential PET-MAD and D3 (192 atoms): 597 s on 16 vCPUs (Intel Xeon).", "r²SCAN+rVV10 potentials and edges of a bulk crystal in our DFT code (30 atoms): 12 s on 16 vCPUs (AMD EPYC).", "HSE06 band edges of a bulk crystal in our DFT code (30 atoms): 10 s on 60 vCPUs (AMD EPYC).", "r²SCAN+rVV10 relaxation of a slab in our DFT code, 5 runs (72 to 192 atoms): 107 to 2,946 s each on 16 vCPUs (Intel Xeon).", "r²SCAN+rVV10 single point of a slab in our DFT code, 2 runs (192 atoms): 681 to 740 s each on 60 vCPUs (Intel Xeon).", "r²SCAN+rVV10 single point of a slab in our DFT code, 3 runs (72 to 120 atoms): 134 to 309 s each on 16 vCPUs (Intel Xeon)."]}